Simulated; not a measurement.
{"formula": "AgP10", "space_group": "P-1", "property": "electric field gradients and quadrupole couplings", "method": {"name": "r²SCAN+rVV10", "program": "dft", "known_error": "In our tests on 74 crystals, 83 quadrupole couplings of various elements lay typically 10% from the measured ones, and within 25% four times in five, though small ones can be far off."}, "notes": ["The gradients are for atoms at rest. Vzz is the tensor's principal value of largest size. A site's number counts its element's sites in the structure's order.", "The remaining notes are on the crystal's structure and ground state.", "The gap in r²SCAN+rVV10 is typically 20 to 30% too narrow, by our tests."], "caution": "Some of these results are doubtful; see the notes after them.", "structure": {"cell": {"a": 7.45, "b": 11.7, "c": 12.007, "alpha": 67.09, "beta": 83.94, "gamma": 84.68}, "sites": [["Ag", "2i", 0.2275, 0.1263, 0.4631], ["Ag", "2i", 0.2226, 0.8252, 0.7658], ["P", "2i", 0.0644, 0.3094, 0.9142], ["P", "2i", 0.0625, 0.5402, 0.686], ["P", "2i", 0.0729, 0.8213, 0.4548], ["P", "2i", 0.0796, 0.0905, 0.1885], ["P", "2i", 0.1712, 0.8885, 0.2583], ["P", "2i", 0.1759, 0.6246, 0.497], ["P", "2i", 0.1811, 0.1189, -0.0008], ["P", "2i", 0.1919, 0.3515, 0.7296], ["P", "2i", 0.2227, 0.4265, 0.9752], ["P", "2i", 0.2304, 0.5996, 0.7952], ["P", "2i", 0.2482, 0.2005, 0.2389], ["P", "2i", 0.2459, 0.896, 0.5387], ["P", "2i", 0.4679, 0.9012, 0.2655], ["P", "2i", 0.4712, 0.6367, 0.5131], ["P", "2i", 0.4781, 0.1425, 0.006], ["P", "2i", 0.4974, 0.4269, 0.2912], ["P", "2i", 0.5021, 0.6556, 0.0583], ["P", "2i", 0.5042, 0.1617, 0.5359], ["P", "2i", 0.4915, 0.3743, 0.7497], ["P", "2i", 0.5055, 0.893, 0.8004]], "relaxed_in": "r²SCAN+rVV10", "starting_structure": "a guess, made by putting other elements into another crystal's structure, and relaxing or resizing it with learned potentials"}, "values": {"sites": {"Ag1": {"Vzz_1e21_V_per_m2": -3.14, "asymmetry": 0.74, "Vzz_axis": "towards a neighbouring P"}, "Ag2": {"Vzz_1e21_V_per_m2": 4.36, "asymmetry": 0.39, "Vzz_axis": "at 87° to its shortest bond (to P)"}, "P1": {"Vzz_1e21_V_per_m2": -9.75, "asymmetry": 0.25}, "P2": {"Vzz_1e21_V_per_m2": -9.75, "asymmetry": 0.29}, "P3": {"Vzz_1e21_V_per_m2": -8.67, "asymmetry": 0.04}, "P4": {"Vzz_1e21_V_per_m2": -8.81, "asymmetry": 0.11}, "P5": {"Vzz_1e21_V_per_m2": -9.36, "asymmetry": 0.22}, "P6": {"Vzz_1e21_V_per_m2": -9.63, "asymmetry": 0.22}, "P7": {"Vzz_1e21_V_per_m2": -9.48, "asymmetry": 0.23}, "P8": {"Vzz_1e21_V_per_m2": -9.3, "asymmetry": 0.29}, "P9": {"Vzz_1e21_V_per_m2": -10.3, "asymmetry": 0.07}, "P10": {"Vzz_1e21_V_per_m2": -8.81, "asymmetry": 0.23}, "P11": {"Vzz_1e21_V_per_m2": -9.37, "asymmetry": 0.92}, "P12": {"Vzz_1e21_V_per_m2": -9.81, "asymmetry": 0.87}, "P13": {"Vzz_1e21_V_per_m2": -9.16, "asymmetry": 0.24}, "P14": {"Vzz_1e21_V_per_m2": -9.24, "asymmetry": 0.23}, "P15": {"Vzz_1e21_V_per_m2": -9.29, "asymmetry": 0.22}, "P16": {"Vzz_1e21_V_per_m2": -9.38, "asymmetry": 0.32}, "P17": {"Vzz_1e21_V_per_m2": -9.5, "asymmetry": 0.31}, "P18": {"Vzz_1e21_V_per_m2": -8.61, "asymmetry": 0.06}, "P19": {"Vzz_1e21_V_per_m2": -8.89, "asymmetry": 0.35}, "P20": {"Vzz_1e21_V_per_m2": -8.56, "asymmetry": 0.14}}}, "ground_state": {"method": "r²SCAN+rVV10", "program": "dft", "energy_above_hull_meV_per_atom": 4, "magnetic_order": "none"}, "notes_on_the_results": {"notes": ["By Löwdin's projections, Ag1's d orbitals hold 9.78 electrons, and dxy + dx²−y² − (dxz + dyz)/2 − dz² is −0.01, with z along the axis of Vzz; Ag2's d orbitals hold 9.79 electrons, and dxy + dx²−y² − (dxz + dyz)/2 − dz² is −0.01, with z along the axis of Vzz. These counts move charge from anions to cations, so they compare only between sites with like neighbours, and to about 0.03 electron. A positive imbalance makes Vzz more positive, but uneven p orbitals, which aren't counted, often outweigh it.", "Where the asymmetry is near 1, Vzz's sign and axis say little."]}, "run_times": {"this_property": ["r²SCAN+rVV10 single point with electric field gradients (44 atoms, 45 k-points): 40 s on 16 vCPUs (AMD EPYC).", "r²SCAN+rVV10 single point (44 atoms, 45 k-points): 54 s on 16 vCPUs (AMD EPYC).", "Together these used 25 vCPU-minutes."]}}